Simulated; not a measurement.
{"series": "Reactions with SiH3N(CH3)2 in the gas: exchange of ligands, by its Si–N(CH3)2, at a precursor's Br", "what_changes": "the precursor, which may be a fragment of one or the product of its earlier exchanges, and may never have been made", "about": "These values are gathered from the members' own records, and the series may have further members that aren't given here. A pair of members is compared in the methods that have both. The methods disagree on it if two put it in opposite orders, each by more than any stated margin, and it's otherwise too close to tell if one is within that margin. Signs are counted likewise. A percentage is null where the mean size is within the margin. Agreement between methods doesn't show that they're right.", "quantities": [{"quantity": "the reaction's enthalpy at 298 K, in kJ/mol", "methods_and_checks": ["Single points in def2-TZVPD in PySCF, on ωB97X-D3(BJ) structures (or in a few cases ωB97X-V's) that the learned potential OrbMol-v2 proposed, with harmonic thermal terms. Each is one reaction of free molecules in the gas, which was listed by rule, and the pair may react faster in another way. Against measurements on small molecules, ωB97M-V missed three of our five marks. Its reaction enthalpies are off by 7 kJ/mol on average (8%) in 27 cases with no transition metal, which passed, and by 20 (24%) in 14 with one, which missed. Its 16 rates of abstraction are off threefold on average, which passed. Its 12 other rates are off twentyfold, and their changes between like cases by 106%, which missed. The worst are its only two of transition metals: Ti(NMe2)4 with NH3 is ten million times too slow, for no known reason, and Fe(CO)4 with H2, which changes spin, 20,000 times too fast. Its 20 activation energies are off by 7 kJ/mol (42%), which missed. In that order CCSD(T), which lacks that Ti case, is off by 6%, 16%, elevenfold, eightfold and 21%. Four more cases have no calculated rate. Nearly all the rates are of silanes and germanes, and none is of Mo, W, Ru, Rh or Ir, nor of an exchange between centres, a silylation, an addition to an oxo or a transfer of O."], "members": [{"member": "BBr3 + SiH3N(CH3)2 → BBr2N(CH3)2 + SiH3Br", "note": "Its own record has doubts.", "ωB97M-V": -119.8, "PW6B95-D3(BJ)": -119.3, "PBE0-D3(BJ)": -119.2, "r²SCAN-D4": -115.9}, {"member": "MoBr4 + SiH3N(CH3)2 → Mo(N(CH3)2)Br3 + SiH3Br (MoBr4 as a triplet) (Mo(N(CH3)2)Br3 as a triplet)", "note": "Its own record has doubts.", "ωB97M-V": -26.7, "PW6B95-D3(BJ)": -17.9, "PBE0-D3(BJ)": -24.3, "r²SCAN-D4": -20.6}, {"member": "MoO2Br2 + SiH3N(CH3)2 → MoO2(N(CH3)2)Br + SiH3Br", "ωB97M-V": -25.4, "PW6B95-D3(BJ)": -23.8, "PBE0-D3(BJ)": -27.7, "r²SCAN-D4": -26.4}, {"member": "NbBr5 + SiH3N(CH3)2 → Nb(N(CH3)2)Br4 + SiH3Br", "ωB97M-V": -51.7, "PW6B95-D3(BJ)": -41.0, "PBE0-D3(BJ)": -45.2, "r²SCAN-D4": -41.8}, {"member": "ScBr3 + SiH3N(CH3)2 → Sc(N(CH3)2)Br2 + SiH3Br", "note": "Its own record has doubts.", "ωB97M-V": 39.1, "PW6B95-D3(BJ)": 39.2, "PBE0-D3(BJ)": 36.3, "r²SCAN-D4": 37.6}, {"member": "SiBr4 + SiH3N(CH3)2 → SiBr3N(CH3)2 + SiH3Br", "note": "Its own record has doubts.", "ωB97M-V": -35.8, "PW6B95-D3(BJ)": -33.6, "PBE0-D3(BJ)": -34.8, "r²SCAN-D4": -34.2}, {"member": "TaBr5 + SiH3N(CH3)2 → Ta(N(CH3)2)Br4 + SiH3Br", "ωB97M-V": -43.0, "PW6B95-D3(BJ)": -35.3, "PBE0-D3(BJ)": -38.2, "r²SCAN-D4": -36.2}, {"member": "TiBr4 + SiH3N(CH3)2 → Ti(N(CH3)2)Br3 + SiH3Br", "ωB97M-V": -14.9, "PW6B95-D3(BJ)": -8.6, "PBE0-D3(BJ)": -12.1, "r²SCAN-D4": -7.4}, {"member": "WBr5 + SiH3N(CH3)2 → W(N(CH3)2)Br4 + SiH3Br", "note": "Its own record has doubts.", "ωB97M-V": -76.0, "PW6B95-D3(BJ)": -64.3, "PBE0-D3(BJ)": -69.3, "r²SCAN-D4": -66.5}], "agreement": {"margin": 4.0, "all methods": {"on_each_member's_sign": {"agree": 9, "disagree": 0}, "on_each_pair's_order": {"agree": 34, "disagree": 0, "too_close_to_tell": 2}}, "PW6B95-D3(BJ) against ωB97M-V": {"on_each_member's_sign": {"agree": 9, "disagree": 0}, "on_each_pair's_order": {"agree": 34, "disagree": 0, "too_close_to_tell": 2}, "mean_difference": 5.51, "mean_absolute_difference_as_percent_of_the_mean_size": 11.5, "mean_absolute_difference_in_changes_between_members_as_percent_of_their_mean_size": 10.9}, "PBE0-D3(BJ) against ωB97M-V": {"on_each_member's_sign": {"agree": 9, "disagree": 0}, "on_each_pair's_order": {"agree": 34, "disagree": 0, "too_close_to_tell": 2}, "mean_difference": 2.19, "mean_absolute_difference_as_percent_of_the_mean_size": 6.9, "mean_absolute_difference_in_changes_between_members_as_percent_of_their_mean_size": 8.4}, "r²SCAN-D4 against ωB97M-V": {"on_each_member's_sign": {"agree": 9, "disagree": 0}, "on_each_pair's_order": {"agree": 34, "disagree": 0, "too_close_to_tell": 2}, "mean_difference": 4.76, "mean_absolute_difference_as_percent_of_the_mean_size": 11.1, "mean_absolute_difference_in_changes_between_members_as_percent_of_their_mean_size": 10.3}}}, {"quantity": "the enthalpy of the fastest path's highest saddle over the free reactants at 298 K, in kJ/mol", "methods_and_checks": ["Single points in def2-TZVPD in PySCF, on ωB97X-D3(BJ) structures (or in a few cases ωB97X-V's) that the learned potential OrbMol-v2 proposed, with harmonic thermal terms. Each is one reaction of free molecules in the gas, which was listed by rule, and the pair may react faster in another way. Against measurements on small molecules, ωB97M-V missed three of our five marks. Its reaction enthalpies are off by 7 kJ/mol on average (8%) in 27 cases with no transition metal, which passed, and by 20 (24%) in 14 with one, which missed. Its 16 rates of abstraction are off threefold on average, which passed. Its 12 other rates are off twentyfold, and their changes between like cases by 106%, which missed. The worst are its only two of transition metals: Ti(NMe2)4 with NH3 is ten million times too slow, for no known reason, and Fe(CO)4 with H2, which changes spin, 20,000 times too fast. Its 20 activation energies are off by 7 kJ/mol (42%), which missed. In that order CCSD(T), which lacks that Ti case, is off by 6%, 16%, elevenfold, eightfold and 21%. Four more cases have no calculated rate. Nearly all the rates are of silanes and germanes, and none is of Mo, W, Ru, Rh or Ir, nor of an exchange between centres, a silylation, an addition to an oxo or a transfer of O."], "members": [{"member": "BBr3 + SiH3N(CH3)2 → BBr2N(CH3)2 + SiH3Br", "note": "Its own record has doubts.", "ωB97M-V": -38.2, "PW6B95-D3(BJ)": -37.3, "PBE0-D3(BJ)": -41.6, "r²SCAN-D4": -30.7}, {"member": "MoBr4 + SiH3N(CH3)2 → Mo(N(CH3)2)Br3 + SiH3Br (MoBr4 as a triplet) (Mo(N(CH3)2)Br3 as a triplet)", "note": "Its own record has doubts.", "ωB97M-V": -3.5, "PW6B95-D3(BJ)": -1.2, "PBE0-D3(BJ)": -4.2, "r²SCAN-D4": 8.5}, {"member": "MoO2Br2 + SiH3N(CH3)2 → MoO2(N(CH3)2)Br + SiH3Br", "ωB97M-V": 23.3, "PW6B95-D3(BJ)": 23.3, "PBE0-D3(BJ)": 20.8, "r²SCAN-D4": 26.7}, {"member": "NbBr5 + SiH3N(CH3)2 → Nb(N(CH3)2)Br4 + SiH3Br", "ωB97M-V": 21.3, "PW6B95-D3(BJ)": 15.5, "PBE0-D3(BJ)": 22.6, "r²SCAN-D4": 34.5}, {"member": "SiBr4 + SiH3N(CH3)2 → SiBr3N(CH3)2 + SiH3Br", "note": "Its own record has doubts.", "ωB97M-V": 70.6, "PW6B95-D3(BJ)": 65.1, "PBE0-D3(BJ)": 65.0, "r²SCAN-D4": 76.7}, {"member": "TaBr5 + SiH3N(CH3)2 → Ta(N(CH3)2)Br4 + SiH3Br", "ωB97M-V": 13.6, "PW6B95-D3(BJ)": 9.4, "PBE0-D3(BJ)": 16.7, "r²SCAN-D4": 28.7}, {"member": "TiBr4 + SiH3N(CH3)2 → Ti(N(CH3)2)Br3 + SiH3Br", "ωB97M-V": 39.4, "PW6B95-D3(BJ)": 34.0, "PBE0-D3(BJ)": 33.8, "r²SCAN-D4": 46.9}, {"member": "WBr5 + SiH3N(CH3)2 → W(N(CH3)2)Br4 + SiH3Br", "note": "Its own record has doubts.", "ωB97M-V": 1.1, "PW6B95-D3(BJ)": -2.5, "PBE0-D3(BJ)": 2.4, "r²SCAN-D4": 10.4}], "agreement": {"margin": 4.0, "all methods": {"on_each_member's_sign": {"agree": 6, "disagree": 1, "too_close_to_tell": 1}, "on_each_pair's_order": {"agree": 25, "disagree": 1, "too_close_to_tell": 2}}, "PW6B95-D3(BJ) against ωB97M-V": {"on_each_member's_sign": {"agree": 6, "disagree": 0, "too_close_to_tell": 2}, "on_each_pair's_order": {"agree": 26, "disagree": 0, "too_close_to_tell": 2}, "mean_difference": -2.66, "mean_absolute_difference_as_percent_of_the_mean_size": 13.1, "mean_absolute_difference_in_changes_between_members_as_percent_of_their_mean_size": 10.0}, "PBE0-D3(BJ) against ωB97M-V": {"on_each_member's_sign": {"agree": 6, "disagree": 0, "too_close_to_tell": 2}, "on_each_pair's_order": {"agree": 27, "disagree": 0, "too_close_to_tell": 1}, "mean_difference": -1.51, "mean_absolute_difference_as_percent_of_the_mean_size": 11.1, "mean_absolute_difference_in_changes_between_members_as_percent_of_their_mean_size": 10.6}, "r²SCAN-D4 against ωB97M-V": {"on_each_member's_sign": {"agree": 6, "disagree": 0, "too_close_to_tell": 2}, "on_each_pair's_order": {"agree": 25, "disagree": 0, "too_close_to_tell": 3}, "mean_difference": 9.26, "mean_absolute_difference_as_percent_of_the_mean_size": 35.1, "mean_absolute_difference_in_changes_between_members_as_percent_of_their_mean_size": 12.6}}}]}